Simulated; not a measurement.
{"formula": "Sr2LuRhO6", "space_group": "P2_1/c", "property": "plasma frequency and Fermi velocity", "method": {"name": "r²SCAN", "program": "The DFT code and BoltzTraP2 26.3.1", "known_error": "In our tests on 28 metals, its plasma frequencies missed the measured ones by 13% in the median and were mostly too high, most of all in the magnets Fe and FeSn, at 1.7 and 2.6 times the measured."}, "notes": ["BoltzTraP2 interpolated the bands from 579 irreducible k-points. The sums over the Fermi surface are at 300 K, without spin–orbit coupling. The plasma frequency is Drude's, unscreened. All electrons are taken to have one mean free path λ, which isn't calculated. Correlations that make electrons heavier are left out.", "These are the figures of the magnetic order that is given, and can change much with that order.", "The remaining notes are on the crystal's structure and ground state.", "Without a U, r²SCAN can turn an insulating oxide or halide with moments into a metal.", "r²SCAN can give a metal moments that are too large, or that the real one lacks, and can choose the wrong order."], "caution": "The crystal's structure or ground state is in some doubt; see the notes after the results.", "values": {"plasma_frequency_eV": 1.62, "rms_fermi_velocity_1e5_m_per_s": 1.87, "resistivity_times_mean_free_path_1e-16_ohm_m2": 39.0, "lowest_plasma_frequency_eV": 1.56, "highest_plasma_frequency_eV": 1.69, "resistivity_times_mean_free_path_along_best_axis_1e-16_ohm_m2": 36.3, "resistivity_times_mean_free_path_along_worst_axis_1e-16_ohm_m2": 40.7, "spin_polarisation_of_current_percent": -100}, "structure": {"cell": {"a": 5.728, "b": 5.726, "c": 9.887, "beta": 125.11}, "sites": [["Sr", "4e", 0.2563, 0.0269, 0.751], ["Lu", "2a", 0, 0, 0], ["Rh", "2d", 0.5, 0, 0.5], ["O", "4e", 0.2002, 0.0106, 0.2629], ["O", "4e", 0.2651, 0.7073, 0.0326], ["O", "4e", 0.3279, 0.2306, 0.0333]], "relaxed_in": "r²SCAN", "starting_structure": "a guess, made by putting other elements into another crystal's structure, and relaxing or resizing it with learned potentials"}, "ground_state": {"method": "r²SCAN", "program": "dft", "energy_above_hull_meV_per_atom": 0, "magnetic_order": "ferromagnetic"}, "notes_on_the_results": {"notes": ["The plasma frequency is 1.69 eV along b, 1.61 at 18° from a and 1.56 at 18° from the normal to the ab plane, with a root mean square of 1.62.", "The resistivity times λ is 36.3 × 10⁻¹⁶ Ω m² along b, 40.3 at 8° from [10−1] and 40.7 at 27° from [101], with a harmonic mean of 39.0.", "The mean plasma frequency is 0.00 eV for the majority spin and 1.62 eV for the minority spin, which add in squares. In these sums the two spins have 0.00 and 0.38 states per eV and atom. With one relaxation time, the current's spin polarisation is 100%, in favour of the minority spin.", "The remaining notes are on the crystal's structure and ground state.", "The ground state leaves out spin–orbit coupling, which is strong on Rh, and can change or remove the moments, and with them the order and any gap."]}, "run_times": {"this_property": ["r²SCAN single point with band energies, 6 runs (20 atoms, 400 k-points, spin-polarised): from 72 s (bands at 84 k-points) to 2.2 min (bands at 320 k-points) on 16 vCPUs, summing to 9.7 min.", "BoltzTraP2, band interpolation and Boltzmann transport, 3 runs (20 atoms, 6 bands): from 3 s (84 irreducible k-points) to 4 s (579 irreducible k-points) on 4 vCPUs (AMD EPYC), summing to 10 s.", "Together these used 2.6 vCPU-hours."]}}